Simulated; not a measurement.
{"material": "P6₃mc Ru₇B₃(0001) on P6₃/mmc BN(0001)", "family": "metals on semiconductors and insulators", "design": {"substrate": "BN", "film": "Ru7B3", "fit": 1}, "method": "One abrupt interface between two stoichiometric slabs in vacuum, at 0 K, with the film strained to the substrate. Indices are on the axes of each space group's standard setting. Each crystal was relaxed beforehand in r²SCAN+rVV10 in VASP. The learned potential PET-MAD ranked its faces and endings, and with D3 chose the arrangement, and but for magnetic metals and some other magnets set the film's thinning and inner displacements and each slab's far face, which DFT holds as they are. r²SCAN+rVV10 in our DFT code (PAW, 480 eV, dipole correction) relaxed up to 6 Å on each side of the interface, and the same atoms of each slab alone, for up to three pairs of endings. The values are those of the pair with the highest work of separation less the cost of its two cuts, which is the potential's less what the bare slabs gain in DFT. Band edges are those of the unstrained bulk crystals in HSE06, plus any spin–orbit shift from r²SCAN in VASP, lined up by the atoms' potentials in each slab's middle, and followed to the interface along any field there.", "check_against_measurements": {"summary": "The barriers were compared with published measurements on 249 pairs, whatever face was measured and with a pair's two barriers related by its measured gap, and were 0.45 eV off for electrons and 0.53 for holes (root mean square), with the largest misses on wide gaps. Their differences between two substrates under one metal beat predicting none, though for electrons only narrowly without the gaps of over 5 eV, but those between two metals on one substrate didn't: they were 0.44 eV off against 0.38, though 70% of those measured at 0.2 eV or more had the right sign. The works were compared with those of 62 pairs, mostly from liquid drops on ceramics or glass and then raised by 28% (the median by which the solid metals' calculated surface energies exceed their liquids' measured surface tensions), and were 0.76 J/m² too high on average, most of all on nitrides, SiC and diamond, and their differences were worse than predicting none (1.04 against 0.54 J/m²). The dipole is unchecked. Where two metals' barriers were calculated to differ by 0.65 eV or more, the measured difference was typically a third of that, so a ranking of metals is the calculation's, and may not hold in real contacts. The 25 electron barriers that were calculated at 0.6 eV or less, with 1.5 eV or more for holes, were 0.5 eV too low on average. About a fifth of the library was added after this comparison: most of its magnets, ordered alloys and semimetals, every crystal of over 24 atoms, and those with Pr, Nd or a noble gas. Eleven electron barriers with those metals, seven of them Cr's, were then 0.77 eV off, or 0.43 without Cr on BN, which was 2.2 eV too low. Three more were stopped unfinished.", "properties": {"electron barrier": {"bar": "missed, with an error in a change of substrate of 0.63 eV, against a bar of 0.40 and 1.31 for predicting no change", "least_change_taken_as_resolved": "0.65 eV"}, "hole barrier": {"bar": "missed, with an error in a change of substrate of 0.80 eV, against a bar of 0.40 and 1.71 for predicting no change", "least_change_taken_as_resolved": "0.8 eV"}}, "failed": {"a barrier's change between two metals on one substrate": "an error of 0.44 eV, against a bar of 0.40 and 0.38 for predicting no change", "work of separation": "an error in a change of 1.04 J/m², against a bar of 0.45 and 0.54 for predicting no change"}}, "known_limit": "Against measurements of liquid metals on crystals with a gap, this method's works of separation did worse than predicting no change. They are those of ideal, clean faces, and can be many times the measured ones, above all on diamond, SiC and nitrides.", "warnings": ["Nothing tests how far the two crystals would react in time, or whether this interface could be grown. Other faces, endings or oxygen contents can give very different values."], "substrate": {"formula": "BN", "space_group": "P6_3/mmc", "lattice_lengths_A": [2.502, 2.502, 6.471], "face": "(0001)", "cells_in_the_ending": 1, "outer_planes_before_relaxing": "BN, BN at 3.2 Å", "on_the_relaxed_bare_face": "each element's outermost atom lies at a depth of 0.0 Å for B and 0.0 Å for N", "hse06_gap_eV": 5.52, "r2scan_rvv10_gap_without_spin_orbit_coupling_eV": 4.72, "spin_orbit_coupling_included": false, "bare_ionisation_energy_eV": 6.58, "bare_electron_affinity_eV": 1.07}, "film": {"formula": "Ru7B3", "space_group": "P6_3mc", "lattice_lengths_A": [7.454, 7.454, 4.7], "face": "(0001)", "cells_in_the_ending": 1, "outer_planes_before_relaxing": "Ru₄, Ru₃ at 0.8 Å, B₃ at 1.2 Å, Ru₄ at 2.4 Å", "on_the_relaxed_bare_face": "each element's outermost atom lies at a depth of 0.0 Å for Ru and 1.0 Å for B", "note": "The lattice lengths are the unstrained crystal's, and the bare levels the strained film's.", "bare_work_function_eV": 4.69}, "fit": "1 cell of Ru₇B₃(0001) on 9 of BN(0001), with [2-1-10] along [11-20], in 48.8 Å² and 158 atoms; the film is strained by +0.7% and +0.7% in the plane and −0.6% along its normal", "values": {"electron_barrier_eV": 2.51, "hole_barrier_eV": 3.01, "work_of_separation_J_per_m2": 1.02, "shortest_distance_across_A": 2.29, "interface_dipole_eV": 1.12}, "standard_errors": {}, "definitions": {"electron_barrier_eV": "The substrate's conduction edge less the Fermi level.", "hole_barrier_eV": "The Fermi level less the substrate's valence edge.", "work_of_separation_J_per_m2": "The energy to part the interface into two relaxed slabs, with the film still strained.", "shortest_distance_across_A": "The shortest distance between an atom of the substrate and one of the film.", "interface_dipole_eV": "How far joining raises the film's levels against the substrate's, from where a common vacuum level puts them."}, "search": ["the learned potential PET-MAD, with D3's dispersion, relaxed 32 placings of 2 pairs of endings, and has a work of separation of 1.10 J/m² for this one", "BN ends, before relaxing and in one cell of its face, in BN, BN at 3.2 Å", "Ru₇B₃ ends, before relaxing and in one cell of its face, in Ru₄, Ru₃ at 0.8 Å, B₃ at 1.2 Å, Ru₄ at 2.4 Å"], "other_endings": ["in the same DFT with Ru₇B₃ ending in Ru₃, B₃ at 0.4 Å, Ru₄ at 1.5 Å, Ru₃ at 2.3 Å, which ranks 0.51 J/m² behind: electron barrier 2.81 eV, hole barrier 2.71 eV, dipole +1.26 eV and work of separation 0.81 J/m², with a bare work function of 5.14 eV for Ru₇B₃ and Ru–N nearest across (its joined cell's furthest atom, of B, moved 0.50 Å)"], "bonding": "shortest distance across 2.29 Å (Ru–N, the film's atom first); contacts within 1.17 times their covalent radii and 0.7 Å of both atoms' shortest: Ru–N 6.1 per nm² at 2.29 Å, Ru–B 6.1 per nm² at 2.63 Å", "structure": {"cell_A": [[7.507, 0.0, 0.0], [-3.753, 6.501, 0.0], [0.0, 0.0, 43.2]], "symbols": "B N B N B N B N B N B N B N B N B N B N B N B N B N B N B N B N B N B N B N B N B N B N B N B N B N B N B N B N B N B N B N B N B N B N B N B N B N B N B N B N B N B N B N B N B N B N B N B N B N B N B N B N B N B N B B B Ru Ru Ru Ru Ru Ru Ru B B B Ru Ru Ru Ru Ru Ru Ru B B B Ru Ru Ru Ru Ru Ru Ru B B B Ru Ru Ru Ru Ru Ru Ru B B B Ru Ru Ru Ru Ru Ru Ru", "substrate_atoms": 108, "positions_from_the_learned_potential_A": [[0.02, 1.44, 6.97], [1.27, 0.72, 6.97], [1.24, 0.71, 10.29], [-0.01, 1.44, 10.29], [0.0, 1.44, 13.66], [1.25, 0.72, 13.66], [1.25, 0.72, 16.9], [0.0, 1.44, 16.9], [-0.0, 1.44, 20.24], [1.25, 0.72, 20.24], [1.22, 0.72, 23.57], [-0.03, 1.44, 23.57], [-1.23, 3.61, 6.97], [0.02, 2.89, 6.97], [-0.01, 2.88, 10.29], [-1.26, 3.6, 10.29], [-1.25, 3.61, 13.66], [0.0, 2.89, 13.66], [0.0, 2.89, 16.9], [-1.25, 3.61, 16.9], [-1.26, 3.61, 20.24], [-0.0, 2.88, 20.24], [-0.01, 2.88, 23.65], [-1.26, 3.62, 23.78], [-2.49, 5.78, 6.97], [-1.23, 5.06, 6.97], [-1.26, 5.05, 10.29], [-2.51, 5.77, 10.29], [-2.5, 5.78, 13.66], [-1.25, 5.06, 13.66], [-1.25, 5.06, 16.9], [-2.5, 5.78, 16.9], [-2.51, 5.77, 20.24], [-1.26, 5.05, 20.24], [-1.28, 5.07, 23.65], [-2.53, 5.78, 23.57], [2.52, 1.44, 6.97], [3.77, 0.72, 6.97], [3.74, 0.71, 10.29], [2.49, 1.44, 10.29], [2.5, 1.44, 13.66], [3.75, 0.72, 13.66], [3.75, 0.72, 16.9], [2.5, 1.44, 16.9], [2.5, 1.44, 20.24], [3.75, 0.72, 20.24], [3.7, 0.71, 23.65], [2.47, 1.44, 23.57], [1.27, 3.61, 6.97], [2.52, 2.89, 6.97], [2.49, 2.88, 10.29], [1.24, 3.6, 10.29], [1.25, 3.61, 13.66], [2.5, 2.89, 13.66], [2.5, 2.89, 16.9], [1.25, 3.61, 16.9], [1.25, 3.61, 20.24], [2.5, 2.88, 20.24], [2.45, 2.88, 23.65], [1.22, 3.61, 23.5], [0.02, 5.78, 6.97], [1.27, 5.06, 6.97], [1.24, 5.05, 10.29], [-0.01, 5.77, 10.29], [0.0, 5.78, 13.66], [1.25, 5.06, 13.66], [1.25, 5.06, 16.9], [0.0, 5.78, 16.9], [-0.0, 5.77, 20.24], [1.25, 5.05, 20.23], [1.22, 5.05, 23.56], [-0.03, 5.78, 23.51], [5.02, 1.44, 6.97], [6.27, 0.72, 6.97], [6.25, 0.71, 10.29], [4.99, 1.44, 10.29], [5.0, 1.44, 13.66], [6.26, 0.72, 13.66], [6.26, 0.72, 16.9], [5.0, 1.44, 16.9], [5.0, 1.44, 20.24], [6.25, 0.72, 20.24], [6.24, 0.71, 23.65], [4.97, 1.42, 23.79], [3.77, 3.61, 6.97], [5.02, 2.89, 6.97], [5.0, 2.88, 10.29], [3.74, 3.6, 10.29], [3.75, 3.61, 13.66], [5.0, 2.89, 13.66], [5.0, 2.89, 16.9], [3.75, 3.61, 16.9], [3.75, 3.61, 20.24], [5.0, 2.89, 20.25], [4.97, 2.89, 24.01], [3.7, 3.62, 23.79], [2.52, 5.78, 6.97], [3.77, 5.06, 6.97], [3.74, 5.05, 10.29], [2.49, 5.77, 10.29], [2.5, 5.78, 13.66], [3.75, 5.06, 13.66], [3.75, 5.06, 16.9], [2.5, 5.78, 16.9], [2.5, 5.77, 20.24], [3.75, 5.05, 20.24], [3.72, 5.07, 23.65], [2.47, 5.78, 23.51], [3.27, 1.9, 36.23], [-2.53, 4.85, 36.23], [-0.83, 1.9, 36.23], [-1.13, 6.41, 36.02], [3.57, 6.41, 36.02], [1.22, 2.34, 36.02], [1.22, 5.06, 35.33], [-1.07, 3.74, 35.41], [4.97, 1.19, 35.41], [3.51, 3.74, 35.41], [-0.39, 5.98, 34.16], [2.83, 5.99, 34.16], [1.22, 3.2, 34.16], [2.63, 1.54, 33.88], [-2.53, 5.59, 33.88], [-0.19, 1.54, 33.88], [4.97, 2.89, 33.07], [2.65, 4.23, 33.0], [-0.21, 4.23, 33.0], [4.97, 0.2, 33.0], [3.36, 1.96, 31.9], [-2.53, 4.75, 31.9], [-0.92, 1.95, 31.9], [-1.15, 6.41, 31.51], [3.58, 6.43, 31.51], [1.23, 2.33, 31.51], [1.22, 5.06, 30.73], [-1.14, 3.69, 30.67], [4.97, 1.28, 30.67], [3.58, 3.69, 30.67], [-0.41, 5.99, 29.56], [2.85, 5.99, 29.57], [1.22, 3.18, 29.57], [2.62, 1.53, 29.19], [-2.54, 5.61, 29.19], [-0.18, 1.53, 29.19], [4.98, 2.89, 28.31], [2.63, 4.24, 28.32], [-0.19, 4.24, 28.33], [4.98, 0.18, 28.33], [3.31, 1.93, 27.12], [-2.53, 4.81, 27.12], [-0.87, 1.93, 27.13], [-1.11, 6.4, 27.02], [3.56, 6.4, 27.02], [1.22, 2.36, 27.02], [1.22, 5.05, 26.29], [-1.13, 3.69, 26.01], [4.97, 1.28, 26.01], [3.58, 3.69, 26.01]], "relaxed_positions_A": [[0.02, 1.44, 6.97], [1.27, 0.72, 6.97], [1.24, 0.71, 10.29], [-0.01, 1.44, 10.29], [0.0, 1.44, 13.66], [1.25, 0.72, 13.66], [1.25, 0.72, 16.9], [0.0, 1.44, 16.9], [-0.01, 1.44, 20.22], [1.24, 0.72, 20.22], [1.22, 0.72, 23.45], [-0.03, 1.44, 23.47], [-1.23, 3.61, 6.97], [0.02, 2.89, 6.97], [-0.01, 2.88, 10.29], [-1.26, 3.6, 10.29], [-1.25, 3.61, 13.66], [0.0, 2.89, 13.66], [0.0, 2.89, 16.9], [-1.25, 3.61, 16.9], [-1.26, 3.61, 20.22], [-0.01, 2.89, 20.22], [-0.01, 2.88, 23.55], [-1.26, 3.62, 23.75], [-2.49, 5.78, 6.97], [-1.23, 5.06, 6.97], [-1.26, 5.05, 10.29], [-2.51, 5.77, 10.29], [-2.5, 5.78, 13.66], [-1.25, 5.06, 13.66], [-1.25, 5.06, 16.9], [-2.5, 5.78, 16.9], [-2.51, 5.78, 20.22], [-1.26, 5.05, 20.22], [-1.28, 5.07, 23.55], [-2.53, 5.78, 23.47], [2.52, 1.44, 6.97], [3.77, 0.72, 6.97], [3.74, 0.71, 10.29], [2.49, 1.44, 10.29], [2.5, 1.44, 13.66], [3.75, 0.72, 13.66], [3.75, 0.72, 16.9], [2.5, 1.44, 16.9], [2.49, 1.44, 20.22], [3.74, 0.72, 20.22], [3.71, 0.71, 23.55], [2.47, 1.44, 23.47], [1.27, 3.61, 6.97], [2.52, 2.89, 6.97], [2.49, 2.88, 10.29], [1.24, 3.6, 10.29], [1.25, 3.61, 13.66], [2.5, 2.89, 13.66], [2.5, 2.89, 16.9], [1.25, 3.61, 16.9], [1.24, 3.61, 20.22], [2.49, 2.89, 20.22], [2.46, 2.88, 23.55], [1.22, 3.61, 23.39], [0.02, 5.78, 6.97], [1.27, 5.06, 6.97], [1.24, 5.05, 10.29], [-0.01, 5.77, 10.29], [0.0, 5.78, 13.66], [1.25, 5.06, 13.66], [1.25, 5.06, 16.9], [0.0, 5.78, 16.9], [-0.01, 5.78, 20.22], [1.24, 5.05, 20.21], [1.22, 5.05, 23.42], [-0.03, 5.78, 23.39], [5.02, 1.44, 6.97], [6.27, 0.72, 6.97], [6.25, 0.71, 10.29], [4.99, 1.44, 10.29], [5.0, 1.44, 13.66], [6.26, 0.72, 13.66], [6.26, 0.72, 16.9], [5.0, 1.44, 16.9], [5.0, 1.44, 20.22], [6.25, 0.72, 20.22], [6.24, 0.71, 23.55], [4.98, 1.42, 23.75], [3.77, 3.61, 6.97], [5.02, 2.89, 6.97], [5.0, 2.88, 10.29], [3.74, 3.6, 10.29], [3.75, 3.61, 13.66], [5.0, 2.89, 13.66], [5.0, 2.89, 16.9], [3.75, 3.61, 16.9], [3.74, 3.61, 20.22], [5.0, 2.89, 20.23], [4.98, 2.89, 23.96], [3.7, 3.62, 23.75], [2.52, 5.78, 6.97], [3.77, 5.06, 6.97], [3.74, 5.05, 10.29], [2.49, 5.77, 10.29], [2.5, 5.78, 13.66], [3.75, 5.06, 13.66], [3.75, 5.06, 16.9], [2.5, 5.78, 16.9], [2.49, 5.78, 20.22], [3.74, 5.05, 20.22], [3.72, 5.07, 23.55], [2.47, 5.78, 23.39], [3.28, 1.9, 36.21], [-2.53, 4.85, 36.21], [-0.82, 1.9, 36.21], [-1.12, 6.41, 36.0], [3.57, 6.41, 36.0], [1.23, 2.34, 36.0], [1.23, 5.05, 35.31], [-1.06, 3.73, 35.39], [4.98, 1.19, 35.39], [3.51, 3.73, 35.39], [-0.39, 5.98, 34.14], [2.83, 5.98, 34.14], [1.23, 3.2, 34.14], [2.64, 1.53, 33.86], [-2.53, 5.59, 33.86], [-0.19, 1.54, 33.86], [4.97, 2.89, 33.05], [2.65, 4.23, 32.98], [-0.21, 4.22, 32.98], [4.97, 0.2, 32.98], [3.36, 1.96, 31.88], [-2.53, 4.75, 31.88], [-0.92, 1.95, 31.88], [-1.14, 6.41, 31.49], [3.58, 6.42, 31.49], [1.23, 2.32, 31.49], [1.22, 5.05, 30.74], [-1.13, 3.69, 30.62], [4.97, 1.27, 30.62], [3.58, 3.7, 30.62], [-0.41, 5.99, 29.58], [2.85, 5.99, 29.58], [1.22, 3.18, 29.58], [2.64, 1.54, 29.22], [-2.53, 5.59, 29.22], [-0.19, 1.54, 29.22], [4.97, 2.89, 28.24], [2.55, 4.29, 28.29], [-0.1, 4.29, 28.28], [4.97, 0.08, 28.28], [3.33, 1.94, 27.12], [-2.53, 4.78, 27.12], [-0.89, 1.94, 27.12], [-1.21, 6.45, 27.03], [3.65, 6.45, 27.03], [1.22, 2.25, 27.03], [1.22, 5.05, 26.2], [-1.12, 3.7, 26.03], [4.97, 1.26, 26.03], [3.56, 3.7, 26.03]], "largest_force_eV_per_A": 0.036}, "run_times": ["structure search with the learned potential PET-MAD and D3 (158 atoms): 526 s on 16 vCPUs (AMD EPYC).", "r²SCAN+rVV10 potentials and edges of a bulk crystal in our DFT code (4 atoms): 3 s on 16 vCPUs (AMD EPYC).", "HSE06 band edges of a bulk crystal in our DFT code (4 atoms): 4 s on 16 vCPUs (AMD EPYC).", "r²SCAN+rVV10 relaxation of a slab in our DFT code, 5 runs (50 to 158 atoms): 131 to 1,513 s each on 16 vCPUs (Intel Xeon).", "r²SCAN+rVV10 single point of a slab in our DFT code, 5 runs (50 to 158 atoms): 90 to 309 s each on 16 vCPUs (AMD EPYC, Intel Xeon)."]}